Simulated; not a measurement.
{"formula": "Ba2Cu2GaF12", "space_group": "P-1", "property": "effective masses", "method": {"name": "r²SCAN without spin–orbit coupling or phonons, as the bare bands' conductivity masses, averaged over each edge's carriers at 300 K", "program": "The DFT code and BoltzTraP2 26.3.1", "known_error": "We have no test on magnets or on bands as narrow as its electrons' and holes', whose masses depend strongly on the functional, and whose real carriers often hop as small polarons."}, "notes": ["A carrier's mass is the harmonic mean over directions.", "The distance to the next band is the least at one k-point, among the states within 0.1 eV of the edge.", "The moments are held in their order, which a real crystal may have lost at 300 K. Another order, even of nearly the same energy, can halve or double a heavy mass.", "Values are capped at 50 mₑ. A heavier mass is only rough, and the interpolation's noise can make it far too light.", "The remaining notes are on the crystal's structure and ground state.", "r²SCAN can choose the wrong magnetic order, or give one to a crystal that really has none."], "caution": "Some of these results are doubtful; see the notes after them.", "values": {"electron_mass_mₑ": 30, "electron_masses_by_direction_mₑ": {"along a": 11, "at 5° from [01−1]": "over 50", "at 5° from [1−1−1]": "over 50"}, "electron_density_of_states_mass_mₑ": 14, "effective_density_of_conduction_states_at_300_K_per_cm3": 1.4e+21, "distance_to_the_next_conduction_band_of_its_spin_eV": 0.72, "hole_mass_mₑ": 14, "hole_masses_by_direction_mₑ": {"at 4° from a": 5.2, "along [01−1]": 48, "at 5° from [1−1−1]": "over 50"}, "hole_density_of_states_mass_mₑ": 9.6, "effective_density_of_valence_states_at_300_K_per_cm3": 7.4e+20, "distance_to_the_next_valence_band_of_its_spin_eV": 1.16}, "structure": {"cell": {"a": 5.27, "b": 6.861, "c": 7.363, "alpha": 64.51, "beta": 70.33, "gamma": 73.81}, "sites": [["Ba", "2i", 0.2064, 0.2944, 0.2664], ["Cu", "2i", 0.4441, 0.7251, 0.3316], ["Ga", "1a", 0, 0, 0], ["F", "2i", 0.0422, 0.7208, 1.0042], ["F", "2i", 0.0947, 0.8893, 0.2606], ["F", "2i", 0.2556, 0.4681, 0.5407], ["F", "2i", 0.3271, 0.847, 0.5347], ["F", "2i", 0.3734, 1.0173, 0.8513], ["F", "2i", 0.4696, 0.4041, 0.8611]], "relaxed_in": "r²SCAN", "starting_structure": "a guess, made by putting other elements into another crystal's structure, and relaxing or resizing it with learned potentials"}, "ground_state": {"method": "r²SCAN", "program": "dft", "energy_above_hull_meV_per_atom": 0, "magnetic_order": "antiferromagnetic", "kind_of_order_is_decided_in_this_method": false}, "notes_on_the_results": {"notes": ["Electrons: 11.2 mₑ along a, 91 at 5° from [01−1] and over 100000 at 5° from [1−1−1], with a harmonic mean of 30.0. Their density-of-states mass, with all bands and valleys, is 14.4 mₑ. At the edge's own wavevector, the next band of its spin lies 0.95 eV higher. Among the states within 0.1 eV of the edge, that vertical distance falls to about 0.72 eV.", "Holes: 5.25 mₑ at 4° from a, 48.0 along [01−1] and over 100000 at 5° from [1−1−1], with a harmonic mean of 14.2. Their density-of-states mass, with all bands and valleys, is 9.55 mₑ. At the edge's own wavevector, the next band of its spin lies 1.27 eV lower. Among the states within 0.1 eV of the edge, that vertical distance falls to about 1.16 eV.", "The gap of these bands, 0.21 eV, is well under HSE06's, 0.80, but HSE06 can overstate the gaps of such compounds, so either may be the nearer.", "The real crystal may be a metal, without these band edges.", "The magnetic cell is twice as large as the crystal's primitive cell. That folds the bands, so the next band can be the same one, brought from another wavevector.", "The remaining notes are on the crystal's structure and ground state.", "The magnetic order is undecided, since the lowest states are too close to rank with confidence.", "Without a U, the gap in r²SCAN of a compound with moments on an open d shell can be several times too narrow."]}, "run_times": {"this_property": ["r²SCAN single point with band energies, 4 runs (34 atoms, 105 k-points, spin-polarised): from 77 s (bands at 61 k-points) to 2.3 min (bands at 320 k-points) on 16 vCPUs (AMD EPYC), summing to 7.9 min.", "BoltzTraP2, band interpolation and Boltzmann transport (34 atoms, 4 bands, 145 irreducible k-points): 4 s on 4 vCPUs (AMD EPYC).", "Together these used 2.1 vCPU-hours."]}}